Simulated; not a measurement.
{"material": "Fm-3m Co₂FeSi(111) on P6₃/mmc MoTe₂(0001)", "family": "metals on semiconductors and insulators", "design": {"substrate": "MoTe2", "film": "Co2FeSi", "fit": 1}, "method": "One abrupt interface between two stoichiometric slabs in vacuum, at 0 K, with the film strained to the substrate. Indices are on the axes of each space group's standard setting. Each crystal was relaxed beforehand in r²SCAN+rVV10 in VASP. The learned potential PET-MAD ranked its faces and endings, and with D3 chose the arrangement, and but for magnetic metals and some other magnets set the film's thinning and inner displacements and each slab's far face, which DFT holds as they are. r²SCAN+rVV10 in our DFT code (PAW, 480 eV, dipole correction) relaxed up to 6 Å on each side of the interface, and the same atoms of each slab alone, for up to three pairs of endings. The values are those of the pair with the highest work of separation less the cost of its two cuts, which is the potential's less what the bare slabs gain in DFT. Band edges are those of the unstrained bulk crystals in HSE06, plus any spin–orbit shift from r²SCAN in VASP, lined up by the atoms' potentials in each slab's middle, and followed to the interface along any field there.", "check_against_measurements": {"summary": "The barriers were compared with published measurements on 249 pairs, whatever face was measured and with a pair's two barriers related by its measured gap, and were 0.45 eV off for electrons and 0.53 for holes (root mean square), with the largest misses on wide gaps. Their differences between two substrates under one metal beat predicting none, though for electrons only narrowly without the gaps of over 5 eV, but those between two metals on one substrate didn't: they were 0.44 eV off against 0.38, though 70% of those measured at 0.2 eV or more had the right sign. The works were compared with those of 62 pairs, mostly from liquid drops on ceramics or glass and then raised by 28% (the median by which the solid metals' calculated surface energies exceed their liquids' measured surface tensions), and were 0.76 J/m² too high on average, most of all on nitrides, SiC and diamond, and their differences were worse than predicting none (1.04 against 0.54 J/m²). The dipole is unchecked. Where two metals' barriers were calculated to differ by 0.65 eV or more, the measured difference was typically a third of that, so a ranking of metals is the calculation's, and may not hold in real contacts. The 25 electron barriers that were calculated at 0.6 eV or less, with 1.5 eV or more for holes, were 0.5 eV too low on average. About a fifth of the library was added after this comparison: most of its magnets, ordered alloys and semimetals, every crystal of over 24 atoms, and those with Pr, Nd or a noble gas. Eleven electron barriers with those metals, seven of them Cr's, were then 0.77 eV off, or 0.43 without Cr on BN, which was 2.2 eV too low. Three more were stopped unfinished.", "properties": {"electron barrier": {"bar": "missed, with an error in a change of substrate of 0.63 eV, against a bar of 0.40 and 1.31 for predicting no change", "least_change_taken_as_resolved": "0.65 eV"}, "hole barrier": {"bar": "missed, with an error in a change of substrate of 0.80 eV, against a bar of 0.40 and 1.71 for predicting no change", "least_change_taken_as_resolved": "0.8 eV"}}, "failed": {"a barrier's change between two metals on one substrate": "an error of 0.44 eV, against a bar of 0.40 and 0.38 for predicting no change", "work of separation": "an error in a change of 1.04 J/m², against a bar of 0.45 and 0.54 for predicting no change"}}, "known_limit": "Against measurements of liquid metals on crystals with a gap, this method's works of separation did worse than predicting no change. They are those of ideal, clean faces, and can be many times the measured ones, above all on diamond, SiC and nitrides.", "warnings": ["r²SCAN often makes a magnetic metal's moments too large, as it may Co₂FeSi's.", "Nothing tests how far the two crystals would react in time, or whether this interface could be grown. Other faces, endings or oxygen contents can give very different values."], "substrate": {"formula": "MoTe2", "space_group": "P6_3/mmc", "lattice_lengths_A": [3.546, 3.546, 14.239], "face": "(0001)", "cells_in_the_ending": 1, "outer_planes_before_relaxing": "Te, Mo at 1.8 Å", "on_the_relaxed_bare_face": "each element's outermost atom lies at a depth of 0.0 Å for Te and 1.8 Å for Mo", "hse06_gap_eV": 1.21, "r2scan_rvv10_gap_without_spin_orbit_coupling_eV": 0.9, "spin_orbit_coupling_included": true, "bare_ionisation_energy_eV": 5.14, "bare_electron_affinity_eV": 3.93}, "film": {"formula": "Co2FeSi", "space_group": "Fm-3m", "lattice_lengths_A": [5.587, 5.587, 5.587], "face": "(111)", "cells_in_the_ending": 1, "outer_planes_before_relaxing": "Co, Fe at 0.8 Å, Co at 1.6 Å, Si at 2.4 Å", "on_the_relaxed_bare_face": "each element's outermost atom lies at a depth of 0.0 Å for Co, 0.7 Å for Fe and 2.3 Å for Si", "note": "The lattice lengths are the unstrained crystal's, and the bare levels the strained film's.", "bare_work_function_eV": 4.32}, "fit": "3 cells of Co₂FeSi(111) on 4 of MoTe₂(0001), with [11-2] along [11-20], in 43.6 Å² and 96 atoms; the film is strained by +3.6% and +3.6% in the plane and −4.0% along its normal", "values": {"electron_barrier_eV": 0.4, "hole_barrier_eV": 0.81, "work_of_separation_J_per_m2": 1.57, "shortest_distance_across_A": 2.33, "interface_dipole_eV": -0.0}, "standard_errors": {"work_of_separation_J_per_m2": 0.26, "electron_barrier_eV": 0.01, "hole_barrier_eV": 0.01, "interface_dipole_eV": 0.15, "shortest_distance_across_A": 0.09}, "definitions": {"electron_barrier_eV": "The substrate's conduction edge less the Fermi level.", "hole_barrier_eV": "The Fermi level less the substrate's valence edge.", "work_of_separation_J_per_m2": "The energy to part the interface into two relaxed slabs, with the film still strained.", "shortest_distance_across_A": "The shortest distance between an atom of the substrate and one of the film.", "interface_dipole_eV": "How far joining raises the film's levels against the substrate's, from where a common vacuum level puts them.", "standard_errors": "Rough allowances for tied endings, a field in a slab, charge in r²SCAN's bands or a semimetal's gap on the k-mesh. They aren't statistical, and leave out the method's own error."}, "search": ["the learned potential PET-MAD, with D3's dispersion, relaxed 30 placings of 3 pairs of endings, and has a work of separation of 1.68 J/m² for this one", "MoTe₂ ends, before relaxing and in one cell of its face, in Te, Mo at 1.8 Å", "Co₂FeSi ends, before relaxing and in one cell of its face, in Co, Fe at 0.8 Å, Co at 1.6 Å, Si at 2.4 Å", "the potential has no spin, and was given Ni in place of Co and Cr in place of Fe", "in the search, magnetic Co₂FeSi kept its bulk's structure throughout"], "other_endings": ["in the same DFT with Co₂FeSi ending in Fe, Co at 0.8 Å, Si at 1.6 Å, Co at 2.4 Å, which ranks 0.38 J/m² behind: electron barrier 0.38 eV, hole barrier 0.82 eV, dipole −0.30 eV and work of separation 1.06 J/m², with a bare work function of 4.02 eV for Co₂FeSi and Fe–Te nearest across (its joined cell's furthest atom, of Te, moved 0.20 Å)", "in the same DFT with Co₂FeSi ending in Si, Co at 0.8 Å, Fe at 1.6 Å, Co at 2.4 Å, which ranks 0.87 J/m² behind: electron barrier 0.56 eV, hole barrier 0.65 eV, dipole +0.65 eV and work of separation 0.48 J/m², with a bare work function of 5.14 eV for Co₂FeSi and Si–Te nearest across (its joined cell's furthest atom, of Fe, moved 0.27 Å)", "another pair of endings ties with the first, in this ranking or in the potential's alone, so its values could have come first"], "bonding": "shortest distance across 2.33 Å (Co–Te, the film's atom first); contacts within 1.17 times their covalent radii and 0.7 Å of both atoms' shortest: Co–Te 16.1 per nm² at 2.33–2.70 Å, Fe–Te 6.9 per nm² at 2.81 Å", "magnetism": ["bulk Co₂FeSi is ferromagnetic, with 1.5 µB on Co and 3.1 µB on Fe and 6.0 µB for each formula unit, which came lowest from 10 collinear starts in VASP's r²SCAN before it was relaxed, by 186 meV for each magnetic atom; longer and non-collinear orders weren't tried, and the real crystal's may differ", "in our DFT code's spheres, which differ from VASP's, its magnetic atoms nearest the interface have 3.0 µB on Fe and 1.2 to 1.6 µB on Co, against 3.0 µB on Fe and 1.8 µB on Co at the bare face; inside the slab they have 3.0 µB on Fe and 1.5 µB on Co", "with spins started as in the bulk, the joined cell has 67.0 µB, and its parts 69.7"], "moments_of_the_structures_atoms_bohr_magnetons": [-0.0, -0.0, -0.0, 0.0, -0.0, 0.0, 0.0, -0.01, -0.0, 0.04, -0.23, 0.02, 0.0, 0.0, 0.0, -0.0, -0.0, -0.0, 0.0, 0.0, -0.0, -0.0, -0.23, 0.01, -0.0, 0.0, -0.0, -0.0, -0.0, -0.0, 0.0, 0.0, -0.0, -0.0, -0.23, 0.01, -0.0, 0.0, 0.0, -0.0, 0.0, -0.0, -0.0, 0.0, -0.0, -0.0, 0.6, 0.01, -0.07, 1.18, 3.01, 1.42, -0.02, 1.49, 3.05, 1.48, -0.01, 1.49, 3.07, 1.45, -0.02, 1.6, 3.0, 1.56, -0.06, 1.18, 3.01, 1.42, -0.02, 1.49, 3.05, 1.48, -0.01, 1.46, 3.07, 1.45, -0.02, 1.6, 3.0, 1.53, -0.06, 1.18, 3.01, 1.42, -0.02, 1.49, 3.04, 1.48, -0.01, 1.4, 3.07, 1.45, -0.02, 1.6, 3.0, 1.19], "structure": {"cell_A": [[7.092, 0.0, 0.0], [-3.546, 6.142, 0.0], [0.0, 0.0, 51.84]], "symbols": "Te Mo Te Te Mo Te Te Mo Te Te Mo Te Te Mo Te Te Mo Te Te Mo Te Te Mo Te Te Mo Te Te Mo Te Te Mo Te Te Mo Te Te Mo Te Te Mo Te Te Mo Te Te Mo Te Si Co Fe Co Si Co Fe Co Si Co Fe Co Si Co Fe Co Si Co Fe Co Si Co Fe Co Si Co Fe Co Si Co Fe Co Si Co Fe Co Si Co Fe Co Si Co Fe Co Si Co Fe Co", "substrate_atoms": 48, "positions_from_the_learned_potential_A": [[1.77, 1.02, 6.74], [-0.01, 2.05, 8.53], [1.77, 1.02, 10.32], [0.0, 2.05, 13.8], [1.77, 1.02, 15.59], [0.0, 2.05, 17.39], [1.77, 1.02, 20.92], [0.0, 2.05, 22.71], [1.77, 1.02, 24.51], [0.01, 2.01, 28.09], [1.96, 0.85, 29.76], [0.01, 2.01, 31.18], [-0.0, 4.09, 6.74], [-1.78, 5.12, 8.53], [-0.01, 4.09, 10.32], [-1.77, 5.12, 13.8], [0.0, 4.09, 15.59], [-1.77, 5.12, 17.39], [0.0, 4.09, 20.92], [-1.77, 5.12, 22.71], [0.0, 4.09, 24.51], [-1.77, 5.04, 27.94], [0.04, 4.28, 29.76], [-1.72, 5.03, 31.73], [5.31, 1.02, 6.74], [3.54, 2.05, 8.53], [5.31, 1.02, 10.32], [3.55, 2.05, 13.8], [5.32, 1.02, 15.59], [3.55, 2.05, 17.39], [5.32, 1.02, 20.92], [3.55, 2.05, 22.71], [5.32, 1.02, 24.51], [3.52, 2.04, 27.93], [5.11, 0.91, 29.76], [3.49, 2.0, 31.72], [3.54, 4.09, 6.74], [1.77, 5.12, 8.53], [3.54, 4.09, 10.32], [1.77, 5.12, 13.8], [3.55, 4.09, 15.59], [1.77, 5.12, 17.39], [3.55, 4.09, 20.92], [1.77, 5.12, 22.71], [3.55, 4.09, 24.51], [1.82, 5.1, 27.94], [3.56, 4.06, 29.78], [1.81, 5.15, 31.72], [3.57, 4.06, 45.1], [4.75, 2.01, 44.33], [-1.16, 4.06, 43.55], [3.57, 4.06, 42.78], [4.75, 2.01, 42.01], [-1.16, 4.06, 41.23], [3.57, 4.06, 40.46], [4.75, 2.01, 39.68], [-1.16, 4.06, 38.91], [3.57, 4.06, 38.13], [4.75, 2.01, 37.36], [-1.16, 4.06, 36.59], [3.57, 4.06, 35.81], [4.75, 2.01, 35.04], [-1.16, 4.06, 34.26], [3.57, 4.06, 33.49], [0.03, 6.1, 45.1], [1.21, 4.06, 44.33], [2.39, 6.1, 43.55], [0.03, 6.1, 42.78], [1.21, 4.06, 42.01], [2.39, 6.1, 41.23], [0.03, 6.1, 40.46], [1.21, 4.06, 39.68], [2.39, 6.1, 38.91], [0.03, 6.1, 38.13], [1.21, 4.06, 37.36], [2.39, 6.1, 36.59], [0.03, 6.1, 35.81], [1.21, 4.06, 35.04], [2.39, 6.1, 34.26], [0.03, 6.1, 33.49], [0.03, 2.01, 45.1], [-2.34, 6.1, 44.33], [2.39, 2.01, 43.55], [0.03, 2.01, 42.78], [-2.34, 6.1, 42.01], [2.39, 2.01, 41.23], [0.03, 2.01, 40.46], [-2.34, 6.1, 39.68], [2.39, 2.01, 38.91], [0.03, 2.01, 38.13], [-2.34, 6.1, 37.36], [2.39, 2.01, 36.59], [0.03, 2.01, 35.81], [-2.34, 6.1, 35.04], [2.39, 2.01, 34.26], [0.03, 2.01, 33.49]], "relaxed_positions_A": [[1.77, 1.02, 6.74], [-0.01, 2.05, 8.53], [1.77, 1.02, 10.32], [0.0, 2.05, 13.8], [1.77, 1.02, 15.59], [0.0, 2.05, 17.39], [1.77, 1.02, 20.92], [0.0, 2.05, 22.71], [1.77, 1.02, 24.51], [0.01, 2.04, 28.03], [1.81, 0.97, 29.8], [0.01, 2.04, 31.5], [-0.0, 4.09, 6.74], [-1.78, 5.12, 8.53], [-0.01, 4.09, 10.32], [-1.77, 5.12, 13.8], [0.0, 4.09, 15.59], [-1.77, 5.12, 17.39], [0.0, 4.09, 20.92], [-1.77, 5.12, 22.71], [0.0, 4.09, 24.51], [-1.78, 5.08, 28.02], [0.03, 4.12, 29.8], [-1.69, 5.11, 31.71], [5.31, 1.02, 6.74], [3.54, 2.05, 8.53], [5.31, 1.02, 10.32], [3.55, 2.05, 13.8], [5.32, 1.02, 15.59], [3.55, 2.05, 17.39], [5.32, 1.02, 20.92], [3.55, 2.05, 22.71], [5.32, 1.02, 24.51], [3.54, 2.06, 28.02], [5.28, 1.01, 29.8], [3.52, 1.97, 31.71], [3.54, 4.09, 6.74], [1.77, 5.12, 8.53], [3.54, 4.09, 10.32], [1.77, 5.12, 13.8], [3.55, 4.09, 15.59], [1.77, 5.12, 17.39], [3.55, 4.09, 20.92], [1.77, 5.12, 22.71], [3.55, 4.09, 24.51], [1.82, 5.11, 28.02], [3.56, 4.08, 29.85], [1.75, 5.17, 31.7], [3.56, 4.08, 45.2], [4.74, 2.03, 44.43], [-1.16, 4.08, 43.66], [3.56, 4.08, 42.88], [4.74, 2.03, 42.11], [-1.16, 4.08, 41.33], [3.56, 4.08, 40.56], [4.74, 2.03, 39.79], [-1.16, 4.08, 39.01], [3.56, 4.08, 38.17], [4.74, 2.03, 37.39], [-1.18, 4.08, 36.64], [3.56, 4.08, 35.73], [4.74, 2.02, 35.04], [-1.17, 4.05, 34.26], [3.56, 4.08, 33.37], [0.02, 6.12, 45.2], [1.2, 4.08, 44.43], [2.38, 6.12, 43.66], [0.02, 6.12, 42.88], [1.2, 4.08, 42.11], [2.38, 6.12, 41.33], [0.02, 6.12, 40.56], [1.2, 4.08, 39.79], [2.38, 6.12, 39.01], [0.02, 6.12, 38.18], [1.2, 4.08, 37.39], [2.38, 6.11, 36.64], [0.01, 6.12, 35.81], [1.19, 4.08, 35.04], [2.4, 6.13, 34.26], [0.01, 6.12, 33.53], [0.02, 2.03, 45.2], [-2.35, 6.12, 44.43], [2.38, 2.03, 43.66], [0.02, 2.03, 42.88], [-2.35, 6.12, 42.11], [2.38, 2.03, 41.33], [0.02, 2.03, 40.56], [-2.35, 6.12, 39.79], [2.38, 2.03, 39.01], [0.02, 2.03, 38.22], [-2.35, 6.12, 37.39], [2.39, 2.04, 36.64], [0.02, 2.03, 35.96], [-2.34, 6.13, 35.04], [2.36, 2.04, 34.26], [0.01, 2.03, 33.82]], "largest_force_eV_per_A": 0.036}, "run_times": ["structure search with the learned potential PET-MAD and D3 (96 atoms): 134 s on 16 vCPUs (AMD EPYC).", "r²SCAN+rVV10 potentials and edges of a bulk crystal in our DFT code (6 atoms): 4 s on 16 vCPUs (AMD EPYC).", "HSE06 band edges of a bulk crystal in our DFT code (6 atoms): 31 s on 16 vCPUs (Intel Xeon).", "r²SCAN+rVV10 relaxation of a slab in our DFT code, 9 runs (48 to 96 atoms): 56 to 4,417 s each on 16 vCPUs (Intel Xeon).", "r²SCAN+rVV10 single point of a slab in our DFT code, 3 runs (96 atoms): 461 to 741 s each on 60 vCPUs (Intel Xeon).", "r²SCAN+rVV10 single point of a slab in our DFT code, 4 runs (48 atoms): 134 to 567 s each on 16 vCPUs (Intel Xeon)."]}